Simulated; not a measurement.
{"formula": "FeZr6N4", "space_group": "Cmcm", "property": "magnetic ground state among collinear orders", "method": {"name": "r²SCAN", "program": "dft", "known_error": "On metals of V to Ni other than oxides and halides in our tests, it told rightly whether a magnet has a net moment or is an antiferromagnet in 82 of 96, made strong magnets' net moments 14% too large on average, and gave moments to 13 of 22 that have no magnetic order. Its competing phases and elements may have used any of our builds. Put on one zero, their energies agreed within 0.13 meV per atom in nine of ten, but about one magnetic run in fifty ended in another state."}, "notes": ["The moments are spins alone, and a site's is that within a sphere whose radius is about 0.4 of its atom's shortest bond.", "A label such as Zr2 counts that element's sites, in the structure's order.", "Plain r²SCAN's moments in the antiferromagnetic metals that we tested were about right where the measured ones are large, but 1 to 2 μB too high where those are about 2 μB or less. Plain r²SCAN also gives moments, small or large, to many metals that have no magnetic order."], "caution": "Some of these results are doubtful; see the notes after them.", "values": {"magnetic_order": "antiferromagnetic", "kind_of_order_is_decided_in_this_method": true, "net_moment_μB_per_formula_unit": 0.0, "site_moments_μB": {"Fe": [1.7, -1.7], "Zr2": [0.1, -0.1], "Zr4": [0.09, -0.09]}, "list_of_orders": [{"order": "the ground state's order (spins opposed in none of the Fe–Fe pairs at 3.28 Å, all at 5.72 Å and none at 8.92 Å)", "energy_meV_per_magnetic_atom": -12.6}, {"order": "spins opposed in none of the Fe–Fe pairs at 3.28 Å, all at 5.72 Å and half at 8.92 Å", "energy_meV_per_magnetic_atom": -4.1}, {"order": "parallel spins", "energy_meV_per_magnetic_atom": 0}, {"order": "spins opposed in none of the Fe–Fe pairs at 3.28 Å, all at 5.72 Å and all at 8.92 Å", "energy_meV_per_magnetic_atom": 5.5}, {"order": "spins opposed in all of the Fe–Fe pairs at 3.28 Å, half at 5.72 Å and half at 8.92 Å", "energy_meV_per_magnetic_atom": 50}]}, "structure": {"cell": {"a": 3.275, "b": 10.957, "c": 17.116}, "sites": [["Fe", "4c", 0, 0.163, 0.25], ["Zr", "4a", 0, 0, 0], ["Zr", "4c", 0, 0.8407, 0.25], ["Zr", "8f", 0, 0.2741, 0.0819], ["Zr", "8f", 0, 0.4572, 0.6553], ["N", "8f", 0, 0.094, 0.6197], ["N", "8f", 0, 0.362, 0.5385]], "relaxed_in": "r²SCAN", "starting_structure": "a guess, made by putting other elements into a known structure and scaling its cell"}, "ground_state": {"method": "r²SCAN", "program": "dft", "energy_above_hull_meV_per_atom": 26}, "notes_on_the_results": {"notes": ["By their coarse meshes of k-points, the list's energies can be several meV off.", "Spins are parallel out to 3.28 Å, and opposed in all of the Fe–Fe pairs at 5.72 Å and in none at 6.55 Å. The spins form (010) layers 1.9 to 3.6 Å apart, two up and two down.", "This is the lowest state found from 14 collinear starts. The list's distances and energies, per Fe, are from rougher runs with fewer k-points, on the structure relaxed from parallel spins. With the two compared states relaxed and with the full k-points, this state lies 15.9 meV per Fe below parallel spins. The list leaves out further states, from +17.3 up."]}}